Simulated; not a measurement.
{"material": "C222₁ Y₃TaO₇(110) on P2₁/c La₂SiO₅(10-1)", "family": "junctions of semiconductors and insulators", "design": {"substrate": "La2SiO5", "film": "Y3TaO7", "fit": 1}, "method": "One abrupt interface between two stoichiometric slabs in vacuum, at 0 K, with the film strained to the substrate. Indices are on the axes of each space group's standard setting. Each crystal was relaxed beforehand in r²SCAN+rVV10 in VASP. The learned potential PET-MAD ranked its faces and endings, and with D3 chose the arrangement, and but for magnetic metals and some other magnets set the film's thinning and inner displacements and each slab's far face, which DFT holds as they are. r²SCAN+rVV10 in our DFT code (PAW, 480 eV, dipole correction) relaxed up to 6 Å on each side of the interface, and the same atoms of each slab alone, for up to three pairs of endings. The values are those of the pair with the highest work of separation less the cost of its two cuts, which is the potential's less what the bare slabs gain in DFT. Band edges are those of the unstrained bulk crystals in HSE06, plus any spin–orbit shift from r²SCAN in VASP, lined up by the atoms' potentials in each slab's middle, and followed to the interface along any field there.", "check_against_measurements": {"summary": "The valence offsets were compared with published measurements on 103 pairs, whatever face was measured, and the conduction offsets on 40, many of them derived from measured gaps. They were 0.91 and 0.93 eV off (root mean square). Half of the valence offsets were within 0.38 eV, but 19 missed by over 1 eV, and the worst by 3.9 eV. Sorted afterwards, those with a face that is said to be made neutral by a partly filled plane, or with a warning of a field, did no better than predicting no change, and those with a gap of over 6 eV were about 1.2 eV off. The work and the dipole are unchecked. About a fifth of the library was added after this comparison: most of its magnets, ordered alloys and semimetals, every crystal of over 24 atoms, and those with Pr, Nd or a noble gas.", "properties": {"valence offset": {"bar": "missed, with a mean error in a change of 0.92 eV, against a bar of 0.35 and 1.76 for predicting no change", "least_change_taken_as_resolved": "0.95 eV"}, "conduction offset": {"bar": "missed, with a mean error in a change of 0.70 eV, against a bar of 0.35 and 1.42 for predicting no change", "least_change_taken_as_resolved": "0.95 eV"}}}, "warnings": ["Only those faces of La₂SiO₅ that have small cells were tried, so it may have one of lower energy.", "Nothing tests how far the two crystals would react in time, or whether this interface could be grown. Other faces, endings or oxygen contents can give very different values."], "caution": "Some of these results are doubtful; see the notes after them.", "substrate": {"formula": "La2SiO5", "space_group": "P2_1/c", "lattice_lengths_A": [9.279, 7.502, 7.012], "face": "(10-1)", "cells_in_the_ending": 1, "outer_planes_before_relaxing": "O₂, O₃ at 0.4 Å, La₂Si at 1.0 Å, La₂Si at 1.3 Å", "on_the_relaxed_bare_face": "each element's outermost atom lies at a depth of 0.0 Å for O, 0.9 Å for La and 1.0 Å for Si", "hse06_gap_eV": 6.24, "r2scan_rvv10_gap_without_spin_orbit_coupling_eV": 5.07, "spin_orbit_coupling_included": true, "bare_ionisation_energy_eV": 6.97, "bare_electron_affinity_eV": 0.73}, "film": {"formula": "Y3TaO7", "space_group": "C222_1", "lattice_lengths_A": [7.451, 10.467, 7.424], "face": "(110)", "cells_in_the_ending": 1, "outer_planes_before_relaxing": "O₃, Y₂ at 0.9 Å, Y₂ at 1.2 Å, O₃ at 1.9 Å (the cut goes through a plane of O₄, and leaves it partly filled, with O₃)", "on_the_relaxed_bare_face": "each element's outermost atom lies at a depth of 0.0 Å for O, 0.7 Å for Y and 3.9 Å for Ta", "note": "The lattice lengths are the unstrained crystal's, and the bare levels the strained film's.", "hse06_gap_eV": 5.07, "r2scan_rvv10_gap_without_spin_orbit_coupling_eV": 4.06, "spin_orbit_coupling_included": true, "bare_ionisation_energy_eV": 7.06, "bare_electron_affinity_eV": 1.99}, "fit": "3 cells of Y₃TaO₇(110) on 2 of La₂SiO₅(10-1), with [001] along [010], in 145.3 Å² and 390 atoms; the film is strained by +1.0% and +0.5% in the plane and −0.5% along its normal", "values": {"valence_offset_eV": 0.18, "conduction_offset_eV": -1.0, "work_of_separation_J_per_m2": 1.39, "shortest_distance_across_A": 2.26, "interface_dipole_eV": 0.26, "alignment": "straddling (type I), with the lower conduction edge in Y₃TaO₇ and the higher valence edge in Y₃TaO₇"}, "standard_errors": {}, "definitions": {"valence_offset_eV": "The film's valence edge less the substrate's.", "conduction_offset_eV": "The film's conduction edge less the substrate's.", "work_of_separation_J_per_m2": "The energy to part the interface into two relaxed slabs, with the film still strained.", "shortest_distance_across_A": "The shortest distance between an atom of the substrate and one of the film.", "interface_dipole_eV": "How far joining raises the film's levels against the substrate's, from where a common vacuum level puts them."}, "search": ["the learned potential PET-MAD, with D3's dispersion, relaxed 64 placings of 2 pairs of endings, and has a work of separation of 1.46 J/m² for this one", "La₂SiO₅ ends, before relaxing and in one cell of its face, in O₂, O₃ at 0.4 Å, La₂Si at 1.0 Å, La₂Si at 1.3 Å", "Y₃TaO₇ ends, before relaxing and in one cell of its face, in O₃, Y₂ at 0.9 Å, Y₂ at 1.2 Å, O₃ at 1.9 Å (the cut goes through a plane of O₄, and leaves it partly filled, with O₃)", "Y₃TaO₇ is chiral, and the search may have laid it in either hand"], "other_endings": ["in the same DFT with Y₃TaO₇ ending in O, O₃ at 1.5 Å, Y₂Ta₂ at 1.9 Å, O₃ at 2.3 Å (the cut goes through a plane of O₂, and leaves it partly filled, with O), which ranks 0.16 J/m² behind: valence offset +0.24 eV, conduction offset −0.94 eV, dipole +1.08 eV and work of separation 1.22 J/m², with a bare ionisation energy of 7.81 eV for Y₃TaO₇ and Ta–O nearest across (its joined cell's furthest atom, of O, moved 2.21 Å; less sure, for a rearranged joined cell)"], "bonding": "shortest distance across 2.26 Å (Y–O, the film's atom first); contacts within 1.17 times their covalent radii and 0.7 Å of both atoms' shortest: Y–O 6.9 per nm² at 2.26–2.44 Å, O–La 6.2 per nm² at 2.30–2.91 Å", "structure": {"cell_A": [[7.502, 0.0, 0.0], [0.0, 19.363, 0.0], [0.0, 0.0, 50.4]], "symbols": "O O O O O La La Si Si La La O O O O O O O O O O La La Si Si La La O O O O O O O O O O La La Si Si La La O O O O O O O O O O La La Si Si La La O O O O O O O O O O La La Si Si La La O O O O O O O O O O La La Si Si La La O O O O O O O O O O La La Si Si La La O O O O O O O O O O La La Si Si La La O O O O O O O O O O La La Si Si La La O O O O O O O O O O La La Si Si La La O O O O O O O O O O La La Si Si La La O O O O O O O O O O La La Si Si La La O O O O O O O O O Ta Y Y Ta O O O O O O O Y Y Y Y O O O O O O O Ta Y Y Ta O O O O O O O Y Y Y Y O O O O O O O Ta Y Y Ta O O O O O O O Y Y Y Y O O O O O O O Ta Y Y Ta O O O O O O O Y Y Y Y O O O O O O O Ta Y Y Ta O O O O O O O Y Y Y Y O O O O O O O Ta Y Y Ta O O O O O O O Y Y Y Y O O O O O O O Ta Y Y Ta O O O O O O O Y Y Y Y O O O O O O O Ta Y Y Ta O O O O O O O Y Y Y Y O O O O O O O Ta Y Y Ta O O O O O O O Y Y Y Y O O O", "substrate_atoms": 192, "positions_from_the_learned_potential_A": [[0.63, 5.78, 6.76], [3.93, 2.33, 7.04], [2.77, 9.48, 7.19], [5.67, 4.46, 7.32], [6.58, 9.47, 7.42], [2.7, 4.43, 7.6], [0.91, 8.07, 7.68], [6.99, 5.23, 7.8], [3.11, 1.22, 7.9], [4.74, 8.19, 8.1], [6.19, 2.09, 8.08], [2.89, 6.65, 8.39], [1.83, 2.0, 8.5], [6.57, 6.59, 8.66], [0.35, 4.16, 8.71], [4.26, 0.77, 9.02], [3.22, 4.27, 9.89], [7.19, 0.87, 10.19], [0.99, 8.15, 10.18], [5.61, 2.99, 10.35], [4.7, 7.98, 10.44], [1.1, 2.95, 10.7], [2.81, 6.58, 10.83], [4.33, 3.73, 10.98], [0.56, 9.49, 11.05], [6.57, 6.62, 11.19], [4.9, 0.58, 11.32], [0.97, 5.25, 11.6], [1.84, 0.55, 11.68], [4.74, 5.08, 11.81], [3.47, 2.67, 11.88], [6.97, 8.92, 12.14], [0.53, 2.81, 13.08], [4.03, 9.06, 13.34], [2.76, 6.65, 13.4], [5.65, 1.49, 13.54], [6.55, 6.49, 13.62], [2.6, 1.5, 13.91], [0.94, 5.1, 14.02], [6.92, 2.26, 14.16], [3.17, 8.0, 14.24], [4.69, 5.16, 14.38], [6.35, 8.77, 14.49], [2.8, 3.77, 14.78], [1.89, 8.77, 14.86], [6.51, 3.61, 14.99], [0.28, 1.21, 15.06], [4.28, 7.45, 15.32], [3.22, 1.35, 16.26], [7.22, 7.59, 16.52], [0.99, 5.19, 16.59], [5.61, 0.03, 16.72], [4.7, 5.03, 16.81], [1.15, 0.03, 17.09], [2.82, 3.64, 17.21], [4.34, 0.79, 17.34], [0.58, 6.54, 17.43], [6.57, 3.7, 17.56], [4.91, 7.3, 17.67], [0.95, 2.31, 17.96], [1.86, 7.31, 18.04], [4.74, 2.14, 18.18], [3.47, 9.42, 18.25], [6.97, 5.98, 18.51], [0.53, 9.56, 19.44], [4.08, 6.16, 19.74], [2.64, 3.84, 19.77], [5.74, 8.23, 20.01], [6.52, 3.59, 20.02], [2.68, 8.35, 20.42], [0.88, 2.16, 20.41], [6.98, 9.07, 20.57], [3.17, 5.14, 20.63], [4.58, 2.21, 20.74], [6.52, 5.8, 20.87], [2.72, 0.86, 21.09], [1.96, 6.01, 21.28], [6.35, 0.67, 21.22], [0.35, 8.29, 21.72], [4.22, 4.46, 21.69], [3.46, 8.23, 22.86], [0.05, 4.61, 23.23], [0.66, 1.98, 22.88], [5.72, 6.6, 22.83], [4.6, 1.91, 23.2], [1.44, 6.89, 23.73], [2.63, 0.62, 23.69], [4.65, 7.43, 23.68], [0.58, 3.25, 23.92], [6.36, 0.44, 23.86], [4.99, 4.16, 23.96], [1.16, 9.17, 24.64], [2.03, 3.31, 24.62], [5.51, 8.51, 24.56], [3.82, 6.28, 24.51], [6.9, 2.77, 24.98], [0.63, 15.47, 6.76], [3.93, 12.01, 7.04], [2.77, 19.16, 7.19], [5.67, 14.14, 7.32], [6.58, 19.15, 7.42], [2.7, 14.11, 7.6], [0.91, 17.75, 7.68], [6.99, 14.91, 7.8], [3.11, 10.9, 7.9], [4.74, 17.87, 8.1], [6.19, 11.77, 8.08], [2.89, 16.33, 8.39], [1.83, 11.68, 8.5], [6.57, 16.27, 8.66], [0.35, 13.84, 8.71], [4.26, 10.45, 9.02], [3.22, 13.95, 9.89], [7.19, 10.56, 10.19], [0.99, 17.84, 10.18], [5.61, 12.68, 10.35], [4.7, 17.66, 10.44], [1.1, 12.64, 10.7], [2.81, 16.26, 10.83], [4.33, 13.41, 10.98], [0.56, 19.17, 11.05], [6.57, 16.3, 11.19], [4.9, 10.26, 11.32], [0.97, 14.93, 11.6], [1.84, 10.23, 11.68], [4.74, 14.76, 11.81], [3.47, 12.35, 11.88], [6.97, 18.6, 12.14], [0.53, 12.5, 13.08], [4.03, 18.74, 13.34], [2.76, 16.34, 13.4], [5.65, 11.17, 13.54], [6.55, 16.17, 13.62], [2.6, 11.18, 13.91], [0.94, 14.78, 14.02], [6.92, 11.94, 14.16], [3.17, 17.69, 14.24], [4.69, 14.84, 14.38], [6.35, 18.45, 14.49], [2.8, 13.45, 14.78], [1.89, 18.45, 14.86], [6.51, 13.29, 14.99], [0.28, 10.89, 15.06], [4.28, 17.13, 15.32], [3.22, 11.03, 16.26], [7.22, 17.27, 16.52], [0.99, 14.87, 16.59], [5.61, 9.71, 16.72], [4.7, 14.71, 16.81], [1.15, 9.71, 17.09], [2.82, 13.32, 17.21], [4.34, 10.48, 17.34], [0.58, 16.22, 17.43], [6.57, 13.38, 17.56], [4.91, 16.98, 17.67], [0.95, 11.99, 17.96], [1.86, 16.99, 18.04], [4.74, 11.83, 18.18], [3.47, 19.1, 18.25], [6.97, 15.67, 18.51], [0.53, 19.24, 19.44], [3.99, 15.81, 19.72], [2.75, 13.42, 19.72], [5.63, 17.88, 19.8], [6.5, 13.27, 19.95], [2.55, 17.95, 20.25], [0.96, 11.98, 20.42], [6.85, 18.7, 20.45], [3.09, 14.76, 20.6], [4.65, 11.95, 20.78], [6.26, 15.45, 20.84], [2.75, 10.58, 21.23], [1.76, 15.5, 21.13], [6.54, 10.5, 21.26], [0.15, 17.7, 21.45], [4.22, 14.19, 21.66], [3.04, 17.76, 22.52], [6.98, 13.91, 22.89], [1.84, 12.85, 22.84], [5.43, 16.39, 23.03], [4.88, 11.68, 23.22], [0.88, 16.45, 23.34], [2.83, 10.8, 23.84], [4.06, 17.05, 23.59], [0.68, 13.35, 23.87], [6.7, 10.21, 23.63], [4.76, 13.98, 24.08], [0.66, 18.37, 24.57], [0.81, 14.58, 24.96], [4.43, 18.37, 24.48], [3.03, 15.89, 24.14], [0.38, 11.96, 24.73], [7.15, 9.38, 43.64], [3.9, 11.85, 42.46], [2.31, 9.47, 42.33], [0.72, 11.92, 42.44], [0.38, 9.99, 42.15], [6.15, 6.59, 42.02], [2.32, 7.0, 42.02], [4.12, 10.04, 41.84], [4.56, 8.2, 42.19], [6.02, 10.66, 41.51], [0.32, 8.01, 41.42], [3.92, 10.05, 39.99], [0.57, 10.17, 39.96], [5.95, 6.69, 39.9], [2.38, 6.73, 39.85], [6.05, 11.0, 39.19], [0.44, 8.03, 39.18], [4.17, 7.73, 38.74], [2.2, 11.13, 38.79], [6.06, 8.93, 38.18], [2.31, 9.03, 38.12], [4.35, 11.97, 37.92], [0.12, 11.82, 37.83], [3.99, 7.61, 36.42], [2.3, 11.56, 36.33], [0.72, 7.57, 36.29], [0.42, 5.69, 35.95], [6.09, 8.69, 35.94], [2.35, 9.12, 35.94], [4.18, 5.67, 35.93], [4.45, 10.24, 35.6], [6.05, 6.24, 35.54], [0.22, 10.19, 35.45], [3.89, 5.95, 34.04], [0.62, 5.84, 33.96], [6.04, 8.78, 33.75], [2.29, 8.85, 33.69], [6.0, 6.66, 33.13], [0.42, 10.07, 33.08], [4.17, 9.85, 32.77], [2.26, 6.8, 32.71], [6.05, 11.07, 32.15], [2.31, 11.14, 32.09], [4.35, 7.63, 31.89], [0.12, 7.48, 31.79], [3.9, 9.71, 30.32], [2.26, 7.26, 30.29], [0.61, 9.74, 30.4], [0.37, 7.86, 29.95], [6.07, 10.75, 29.9], [2.24, 11.22, 29.92], [4.14, 7.76, 29.92], [4.42, 5.89, 29.45], [5.96, 8.36, 29.56], [0.13, 5.94, 29.56], [3.72, 8.03, 27.94], [0.45, 8.15, 27.97], [6.17, 10.76, 27.59], [2.03, 11.07, 27.7], [5.58, 8.73, 26.87], [0.22, 5.88, 27.31], [4.18, 12.01, 27.09], [2.06, 8.97, 26.71], [5.84, 6.62, 26.54], [1.81, 6.78, 26.0], [3.88, 10.09, 25.94], [7.15, 15.83, 43.64], [3.9, 18.3, 42.46], [2.31, 15.92, 42.33], [0.72, 18.37, 42.44], [0.38, 16.45, 42.15], [6.15, 13.05, 42.02], [2.32, 13.46, 42.02], [4.12, 16.49, 41.84], [4.56, 14.65, 42.19], [6.02, 17.12, 41.51], [0.32, 14.46, 41.42], [3.92, 16.51, 39.99], [0.57, 16.63, 39.96], [5.95, 13.14, 39.9], [2.38, 13.19, 39.85], [6.05, 17.45, 39.19], [0.44, 14.49, 39.18], [4.17, 14.19, 38.74], [2.2, 17.58, 38.79], [6.06, 15.39, 38.18], [2.31, 15.48, 38.12], [4.35, 18.42, 37.92], [0.12, 18.28, 37.83], [3.99, 14.07, 36.42], [2.3, 18.02, 36.33], [0.72, 14.02, 36.29], [0.42, 12.14, 35.95], [6.09, 15.15, 35.94], [2.35, 15.57, 35.94], [4.18, 12.12, 35.93], [4.45, 16.69, 35.6], [6.05, 12.7, 35.54], [0.22, 16.65, 35.45], [3.89, 12.4, 34.04], [0.62, 12.29, 33.96], [6.04, 15.23, 33.75], [2.29, 15.31, 33.69], [6.0, 13.11, 33.13], [0.42, 16.53, 33.08], [4.17, 16.3, 32.77], [2.26, 13.25, 32.71], [6.05, 17.52, 32.15], [2.31, 17.6, 32.09], [4.35, 14.08, 31.89], [0.12, 13.94, 31.79], [3.98, 16.16, 30.33], [2.3, 13.63, 30.31], [0.7, 16.14, 30.27], [0.46, 14.25, 29.92], [6.18, 17.33, 29.87], [2.34, 17.66, 29.84], [4.19, 14.23, 29.92], [4.45, 12.3, 29.5], [6.06, 14.79, 29.51], [0.09, 12.35, 29.45], [3.83, 14.4, 28.04], [0.73, 14.4, 27.88], [6.39, 17.29, 27.66], [2.32, 17.33, 27.52], [6.04, 15.18, 27.23], [0.25, 12.28, 27.05], [4.39, 18.26, 26.76], [2.52, 15.23, 26.45], [5.87, 13.24, 26.25], [3.13, 13.09, 25.53], [4.56, 16.1, 26.05], [7.15, 2.92, 43.64], [3.9, 5.4, 42.46], [2.31, 3.02, 42.33], [0.72, 5.46, 42.44], [0.38, 3.54, 42.15], [6.15, 0.14, 42.02], [2.32, 0.55, 42.02], [4.12, 3.58, 41.84], [4.56, 1.74, 42.19], [6.02, 4.21, 41.51], [0.32, 1.55, 41.42], [3.92, 3.6, 39.99], [0.57, 3.72, 39.96], [5.95, 0.23, 39.9], [2.38, 0.28, 39.85], [6.05, 4.55, 39.19], [0.44, 1.58, 39.18], [4.17, 1.28, 38.74], [2.2, 4.67, 38.79], [6.06, 2.48, 38.18], [2.31, 2.57, 38.12], [4.35, 5.51, 37.92], [0.12, 5.37, 37.83], [3.99, 1.16, 36.42], [2.3, 5.11, 36.33], [0.72, 1.11, 36.29], [0.42, 18.59, 35.95], [6.09, 2.24, 35.94], [2.35, 2.66, 35.94], [4.18, 18.57, 35.93], [4.45, 3.78, 35.6], [6.05, 19.15, 35.54], [0.22, 3.74, 35.45], [3.89, 18.85, 34.04], [0.62, 18.75, 33.96], [6.04, 2.32, 33.75], [2.29, 2.4, 33.69], [6.0, 0.2, 33.13], [0.42, 3.62, 33.08], [4.17, 3.4, 32.77], [2.26, 0.34, 32.71], [6.05, 4.61, 32.15], [2.31, 4.69, 32.09], [4.35, 1.17, 31.89], [0.12, 1.03, 31.79], [4.0, 3.27, 30.41], [2.33, 0.75, 30.3], [0.7, 3.24, 30.36], [0.46, 1.36, 29.91], [6.08, 4.3, 29.93], [2.31, 4.74, 29.94], [4.2, 1.31, 29.91], [4.47, 18.78, 29.39], [6.08, 1.81, 29.56], [0.31, 18.79, 29.42], [3.93, 1.8, 28.08], [0.68, 1.59, 27.9], [6.55, 4.16, 27.86], [2.14, 4.61, 27.75], [5.92, 2.35, 27.06], [0.62, 18.79, 26.93], [3.8, 5.8, 26.82], [2.39, 2.61, 26.75], [6.1, 0.31, 26.22], [2.56, 0.49, 26.01], [4.33, 3.72, 26.1]], "relaxed_positions_A": [[0.63, 5.78, 6.76], [3.93, 2.33, 7.04], [2.77, 9.48, 7.19], [5.67, 4.46, 7.32], [6.58, 9.47, 7.42], [2.7, 4.43, 7.6], [0.91, 8.07, 7.68], [6.99, 5.23, 7.8], [3.11, 1.22, 7.9], [4.74, 8.19, 8.1], [6.19, 2.09, 8.08], [2.89, 6.65, 8.39], [1.83, 2.0, 8.5], [6.57, 6.59, 8.66], [0.35, 4.16, 8.71], [4.26, 0.77, 9.02], [3.22, 4.27, 9.89], [7.19, 0.87, 10.19], [0.99, 8.15, 10.18], [5.61, 2.99, 10.35], [4.7, 7.98, 10.44], [1.1, 2.95, 10.7], [2.81, 6.58, 10.83], [4.33, 3.73, 10.98], [0.56, 9.49, 11.05], [6.57, 6.62, 11.19], [4.9, 0.58, 11.32], [0.97, 5.25, 11.6], [1.84, 0.55, 11.68], [4.74, 5.08, 11.81], [3.47, 2.67, 11.88], [6.97, 8.92, 12.14], [0.53, 2.81, 13.08], [4.03, 9.06, 13.34], [2.76, 6.65, 13.4], [5.65, 1.49, 13.54], [6.55, 6.49, 13.62], [2.6, 1.5, 13.91], [0.94, 5.1, 14.02], [6.92, 2.26, 14.16], [3.17, 8.0, 14.24], [4.69, 5.16, 14.38], [6.35, 8.77, 14.49], [2.8, 3.77, 14.78], [1.89, 8.77, 14.86], [6.51, 3.61, 14.99], [0.28, 1.21, 15.06], [4.28, 7.45, 15.32], [3.22, 1.35, 16.26], [7.22, 7.59, 16.52], [0.99, 5.19, 16.59], [5.61, 0.03, 16.72], [4.7, 5.03, 16.81], [1.15, 0.03, 17.09], [2.82, 3.64, 17.21], [4.34, 0.79, 17.34], [0.58, 6.54, 17.43], [6.57, 3.7, 17.56], [4.91, 7.3, 17.67], [0.95, 2.31, 17.96], [1.86, 7.31, 18.04], [4.74, 2.14, 18.18], [3.47, 9.42, 18.25], [6.97, 5.98, 18.51], [0.53, 9.56, 19.44], [4.07, 6.17, 19.75], [2.64, 3.83, 19.78], [5.73, 8.23, 20.02], [6.53, 3.59, 20.03], [2.67, 8.34, 20.41], [0.88, 2.15, 20.4], [6.97, 9.07, 20.57], [3.16, 5.13, 20.63], [4.58, 2.22, 20.74], [6.51, 5.81, 20.87], [2.73, 0.86, 21.11], [1.95, 6.0, 21.29], [6.35, 0.67, 21.23], [0.35, 8.27, 21.71], [4.22, 4.46, 21.71], [3.46, 8.21, 22.85], [0.06, 4.62, 23.25], [0.66, 1.97, 22.89], [5.75, 6.59, 22.87], [4.61, 1.92, 23.21], [1.43, 6.89, 23.71], [2.64, 0.63, 23.68], [4.65, 7.42, 23.69], [0.6, 3.25, 23.93], [6.37, 0.44, 23.86], [5.0, 4.16, 23.97], [1.15, 9.18, 24.65], [2.05, 3.32, 24.62], [5.48, 8.52, 24.57], [3.82, 6.27, 24.52], [6.93, 2.77, 25.01], [0.63, 15.47, 6.76], [3.93, 12.01, 7.04], [2.77, 19.16, 7.19], [5.67, 14.14, 7.32], [6.58, 19.15, 7.42], [2.7, 14.11, 7.6], [0.91, 17.75, 7.68], [6.99, 14.91, 7.8], [3.11, 10.9, 7.9], [4.74, 17.87, 8.1], [6.19, 11.77, 8.08], [2.89, 16.33, 8.39], [1.83, 11.68, 8.5], [6.57, 16.27, 8.66], [0.35, 13.84, 8.71], [4.26, 10.45, 9.02], [3.22, 13.95, 9.89], [7.19, 10.56, 10.19], [0.99, 17.84, 10.18], [5.61, 12.68, 10.35], [4.7, 17.66, 10.44], [1.1, 12.64, 10.7], [2.81, 16.26, 10.83], [4.33, 13.41, 10.98], [0.56, 19.17, 11.05], [6.57, 16.3, 11.19], [4.9, 10.26, 11.32], [0.97, 14.93, 11.6], [1.84, 10.23, 11.68], [4.74, 14.76, 11.81], [3.47, 12.35, 11.88], [6.97, 18.6, 12.14], [0.53, 12.5, 13.08], [4.03, 18.74, 13.34], [2.76, 16.34, 13.4], [5.65, 11.17, 13.54], [6.55, 16.17, 13.62], [2.6, 11.18, 13.91], [0.94, 14.78, 14.02], [6.92, 11.94, 14.16], [3.17, 17.69, 14.24], [4.69, 14.84, 14.38], [6.35, 18.45, 14.49], [2.8, 13.45, 14.78], [1.89, 18.45, 14.86], [6.51, 13.29, 14.99], [0.28, 10.89, 15.06], [4.28, 17.13, 15.32], [3.22, 11.03, 16.26], [7.22, 17.27, 16.52], [0.99, 14.87, 16.59], [5.61, 9.71, 16.72], [4.7, 14.71, 16.81], [1.15, 9.71, 17.09], [2.82, 13.32, 17.21], [4.34, 10.48, 17.34], [0.58, 16.22, 17.43], [6.57, 13.38, 17.56], [4.91, 16.98, 17.67], [0.95, 11.99, 17.96], [1.86, 16.99, 18.04], [4.74, 11.83, 18.18], [3.47, 19.1, 18.25], [6.97, 15.67, 18.51], [0.53, 19.24, 19.44], [3.98, 15.82, 19.73], [2.75, 13.42, 19.72], [5.63, 17.87, 19.83], [6.51, 13.27, 19.96], [2.55, 17.95, 20.25], [0.96, 11.98, 20.4], [6.84, 18.7, 20.45], [3.08, 14.76, 20.61], [4.65, 11.95, 20.76], [6.25, 15.46, 20.84], [2.76, 10.58, 21.24], [1.75, 15.49, 21.14], [6.54, 10.5, 21.28], [0.16, 17.71, 21.46], [4.22, 14.19, 21.67], [3.04, 17.77, 22.53], [6.98, 13.94, 22.92], [1.84, 12.83, 22.86], [5.45, 16.39, 23.05], [4.88, 11.69, 23.23], [0.89, 16.45, 23.35], [2.83, 10.8, 23.82], [4.07, 17.05, 23.6], [0.67, 13.35, 23.89], [6.69, 10.21, 23.63], [4.75, 13.98, 24.08], [0.65, 18.37, 24.58], [0.81, 14.58, 24.98], [4.43, 18.37, 24.49], [3.04, 15.89, 24.16], [0.37, 11.96, 24.74], [7.15, 9.38, 43.64], [3.9, 11.85, 42.46], [2.31, 9.47, 42.34], [0.72, 11.92, 42.44], [0.38, 10.0, 42.16], [6.16, 6.6, 42.03], [2.32, 7.0, 42.03], [4.12, 10.04, 41.84], [4.57, 8.2, 42.2], [6.02, 10.67, 41.52], [0.32, 8.01, 41.43], [3.92, 10.05, 40.0], [0.58, 10.18, 39.97], [5.95, 6.69, 39.91], [2.38, 6.74, 39.85], [6.05, 11.0, 39.2], [0.44, 8.04, 39.19], [4.17, 7.74, 38.75], [2.2, 11.13, 38.8], [6.06, 8.94, 38.18], [2.31, 9.03, 38.13], [4.35, 11.97, 37.93], [0.13, 11.83, 37.84], [3.99, 7.62, 36.43], [2.3, 11.57, 36.34], [0.72, 7.57, 36.3], [0.42, 5.69, 35.95], [6.09, 8.7, 35.95], [2.35, 9.12, 35.94], [4.18, 5.67, 35.94], [4.46, 10.24, 35.61], [6.05, 6.25, 35.55], [0.23, 10.2, 35.46], [3.89, 5.95, 34.04], [0.62, 5.84, 33.97], [6.04, 8.78, 33.76], [2.29, 8.85, 33.7], [6.0, 6.66, 33.13], [0.42, 10.08, 33.08], [4.17, 9.85, 32.77], [2.26, 6.8, 32.72], [6.05, 11.07, 32.15], [2.31, 11.15, 32.09], [4.35, 7.63, 31.89], [0.13, 7.48, 31.8], [3.91, 9.72, 30.33], [2.26, 7.26, 30.3], [0.63, 9.74, 30.41], [0.37, 7.86, 29.95], [6.07, 10.75, 29.9], [2.24, 11.23, 29.93], [4.14, 7.76, 29.92], [4.43, 5.89, 29.48], [5.97, 8.35, 29.57], [0.14, 5.94, 29.57], [3.71, 8.04, 27.95], [0.46, 8.14, 27.98], [6.18, 10.75, 27.6], [2.03, 11.07, 27.71], [5.57, 8.74, 26.87], [0.22, 5.89, 27.32], [4.17, 12.01, 27.09], [2.05, 8.98, 26.7], [5.83, 6.62, 26.56], [1.8, 6.78, 26.0], [3.88, 10.09, 25.95], [7.15, 15.84, 43.64], [3.9, 18.31, 42.46], [2.31, 15.93, 42.34], [0.72, 18.37, 42.44], [0.38, 16.45, 42.16], [6.16, 13.05, 42.03], [2.32, 13.46, 42.03], [4.12, 16.49, 41.84], [4.57, 14.66, 42.2], [6.02, 17.12, 41.52], [0.32, 14.47, 41.43], [3.92, 16.51, 40.0], [0.58, 16.63, 39.97], [5.95, 13.14, 39.91], [2.38, 13.19, 39.85], [6.05, 17.46, 39.2], [0.44, 14.49, 39.19], [4.17, 14.19, 38.75], [2.2, 17.58, 38.8], [6.06, 15.39, 38.18], [2.31, 15.49, 38.13], [4.35, 18.43, 37.93], [0.13, 18.28, 37.84], [3.99, 14.07, 36.43], [2.3, 18.02, 36.34], [0.72, 14.03, 36.3], [0.42, 12.14, 35.95], [6.09, 15.15, 35.95], [2.35, 15.57, 35.94], [4.18, 12.12, 35.94], [4.46, 16.7, 35.61], [6.05, 12.7, 35.55], [0.23, 16.65, 35.46], [3.89, 12.4, 34.04], [0.62, 12.3, 33.97], [6.04, 15.23, 33.76], [2.29, 15.31, 33.7], [6.0, 13.12, 33.13], [0.42, 16.53, 33.08], [4.17, 16.31, 32.77], [2.26, 13.26, 32.72], [6.05, 17.52, 32.15], [2.31, 17.6, 32.09], [4.35, 14.09, 31.89], [0.13, 13.94, 31.8], [3.99, 16.16, 30.34], [2.3, 13.64, 30.32], [0.71, 16.14, 30.28], [0.46, 14.25, 29.92], [6.18, 17.32, 29.88], [2.34, 17.67, 29.84], [4.19, 14.23, 29.92], [4.46, 12.3, 29.51], [6.06, 14.79, 29.52], [0.1, 12.35, 29.46], [3.83, 14.41, 28.05], [0.74, 14.4, 27.89], [6.39, 17.29, 27.67], [2.33, 17.33, 27.54], [6.04, 15.18, 27.23], [0.25, 12.29, 27.06], [4.4, 18.27, 26.76], [2.52, 15.24, 26.45], [5.87, 13.24, 26.27], [3.12, 13.11, 25.55], [4.56, 16.1, 26.06], [7.15, 2.93, 43.64], [3.9, 5.4, 42.46], [2.31, 3.02, 42.34], [0.72, 5.46, 42.44], [0.38, 3.54, 42.16], [6.16, 0.14, 42.03], [2.32, 0.55, 42.03], [4.12, 3.59, 41.84], [4.57, 1.75, 42.2], [6.02, 4.21, 41.52], [0.32, 1.56, 41.43], [3.92, 3.6, 40.0], [0.58, 3.72, 39.97], [5.95, 0.24, 39.91], [2.38, 0.28, 39.85], [6.05, 4.55, 39.2], [0.44, 1.58, 39.19], [4.17, 1.28, 38.75], [2.2, 4.68, 38.8], [6.06, 2.48, 38.18], [2.31, 2.58, 38.13], [4.35, 5.52, 37.93], [0.13, 5.37, 37.84], [3.99, 1.16, 36.43], [2.3, 5.11, 36.34], [0.72, 1.12, 36.3], [0.42, 18.6, 35.95], [6.09, 2.24, 35.95], [2.35, 2.66, 35.94], [4.18, 18.58, 35.94], [4.46, 3.79, 35.61], [6.05, 19.15, 35.55], [0.23, 3.74, 35.46], [3.89, 18.86, 34.04], [0.62, 18.75, 33.97], [6.04, 2.32, 33.76], [2.29, 2.4, 33.7], [6.0, 0.21, 33.13], [0.42, 3.62, 33.08], [4.17, 3.4, 32.77], [2.26, 0.35, 32.72], [6.05, 4.61, 32.15], [2.31, 4.69, 32.09], [4.35, 1.18, 31.89], [0.13, 1.03, 31.8], [4.0, 3.28, 30.42], [2.34, 0.76, 30.31], [0.71, 3.23, 30.37], [0.46, 1.36, 29.91], [6.09, 4.3, 29.93], [2.32, 4.75, 29.94], [4.2, 1.31, 29.91], [4.48, 18.79, 29.4], [6.08, 1.81, 29.57], [0.3, 18.79, 29.44], [3.92, 1.82, 28.1], [0.69, 1.59, 27.91], [6.56, 4.16, 27.87], [2.14, 4.62, 27.76], [5.92, 2.35, 27.07], [0.63, 18.8, 26.92], [3.8, 5.8, 26.82], [2.39, 2.61, 26.74], [6.11, 0.31, 26.24], [2.56, 0.5, 26.03], [4.33, 3.72, 26.12]], "largest_force_eV_per_A": 0.078}, "notes_on_the_results": {"warnings": ["Y₃TaO₇'s bare levels, and so the dipole, are those of its partly filled plane, and may be far from a real surface's. So may the line-up, where the crystals hardly bond.", "The joined cell has rearranged, moving an atom of O in La₂SiO₅ by 1.3 Å, and another search could end elsewhere."]}, "run_times": ["structure search with the learned potential PET-MAD and D3 (390 atoms): 2,161 s on 16 vCPUs (AMD EPYC).", "r²SCAN+rVV10 potentials and edges of a bulk crystal in our DFT code, 2 runs (22 to 32 atoms): 15 to 19 s each on 16 vCPUs (AMD EPYC, Intel Xeon).", "HSE06 band edges of a bulk crystal in our DFT code, 2 runs (22 to 32 atoms): 12 to 13 s each on 60 vCPUs (AMD EPYC).", "r²SCAN+rVV10 relaxation of a slab in our DFT code, 5 runs (192 to 390 atoms): 172 to 1,911 s each on 16 vCPUs (AMD EPYC).", "r²SCAN+rVV10 single point of a slab in our DFT code, 2 runs (390 atoms): 494 to 896 s each on 60 vCPUs (AMD EPYC, Intel Xeon).", "r²SCAN+rVV10 single point of a slab in our DFT code, 3 runs (192 to 198 atoms): 205 to 224 s each on 16 vCPUs (AMD EPYC)."]}